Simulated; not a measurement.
{"formula": "Ba2GdAlTe5", "space_group": "P-1", "property": "magnetic ordering temperature, exchange couplings and magnons", "method": {"name": "r²SCAN+rVV10 fit to collinear orders' energies, with a classical Monte Carlo", "program": "The DFT code and UppASD 6.0.2", "known_error": "Our tests had too few crystals with such spins to give its error."}, "notes": ["The couplings are from the energies of collinear orders, with the relaxed crystal held. 17 runs were made, in cells of up to 36 atoms. The k-meshes have 8 to 18 points.", "The Curie–Weiss temperature is much rougher than an ordering temperature, and can have the wrong sign where couplings compete.", "A coupling's neighbours are the number of such pairs that an atom of its first site has, on average.", "With the same couplings, quantum spins S would have mean-field and Curie–Weiss temperatures (S + 1)/S times as large as these classical ones.", "The model leaves out the spins' dipolar energy, which matters where they order at a few kelvin.", "The values leave out spin–orbit coupling.", "The remaining notes are on the crystal's structure and ground state.", "The gap in r²SCAN+rVV10 is typically 20 to 30% too narrow, by our tests.", "With spin–orbit coupling a gap in r²SCAN+rVV10 is usually too narrow, so it needn't be nearer the real one than the gap without.", "r²SCAN+rVV10 can choose the wrong magnetic order, or give one to a crystal that really has none."], "caution": "Some of these results are doubtful; see the notes after them.", "values": {"neel_temperature_K": 0.37, "mean_field_temperature_K": 2.2, "curie_weiss_temperature_K": -3.0, "model_keeps_the_order": true, "magnon_bandwidth_meV": 0.17, "fastest_magnon_speed_km_per_s": 0.12, "mean_spins_with_what_they_induce_μB": {"Gd": 7.0}, "chief_couplings": [{"pair": "Gd–Gd", "distance_Å": 4.32, "neighbours": 1, "spins": "opposed", "J_meV": -0.11}, {"pair": "Gd–Gd", "distance_Å": 4.93, "neighbours": 1, "spins": "opposed", "J_meV": -0.41}, {"pair": "Gd–Gd", "distance_Å": 7.69, "neighbours": 1, "spins": "opposed", "J_meV": -0.09}, {"pair": "Gd–Gd", "distance_Å": 7.79, "neighbours": 2, "spins": "parallel", "J_meV": -0.05}, {"pair": "Gd–Gd", "distance_Å": 7.88, "neighbours": 1, "spins": "opposed", "J_meV": -0.07}]}, "structure": {"cell": {"a": 7.786, "b": 9.251, "c": 10.107, "alpha": 103.39, "beta": 102.83, "gamma": 107.37}, "sites": [["Ba", "2i", 0.1357, 0.4791, 0.2924], ["Ba", "2i", 0.1506, 0.9877, 0.2902], ["Gd", "2i", 0.4992, 0.2328, 0.9983], ["Al", "2i", 0.3071, 0.3731, 0.6904], ["Te", "2i", 0.0152, 0.7598, 0.508], ["Te", "2i", 0.1956, 0.9083, 0.942], ["Te", "2i", 0.2048, 0.408, 0.929], ["Te", "2i", 0.4852, 0.6574, 0.6832], ["Te", "2i", 0.4888, 0.1772, 0.6802]], "relaxed_in": "r²SCAN+rVV10", "starting_structure": "a guess, made by putting other elements into another crystal's structure, and relaxing or resizing it with learned potentials"}, "ground_state": {"method": "r²SCAN+rVV10", "program": "dft", "energy_above_hull_meV_per_atom": 0, "magnetic_order": "antiferromagnetic"}, "notes_on_the_results": {"notes": ["They are fitted to E = −Σ J e·e over pairs of unit vectors, so a positive J favours parallel spins. There are 6 couplings, out to 10.0 Å, which take in those of longer bonds. Of the couplings, 1 is too small to tell from none, and taken as none. The fit misses the energies by 0.04 meV per spin, where those energies span 0.70 meV per spin. So large a misfit could hide weak couplings that matter, so the results are rough.", "All of one atom's couplings add up to: Gd +0.57 meV. In such a sum each counts as positive where it favours this order. In the model, parallel spins lie 0.67 meV per spin above this order, with the structure held.", "In the model this order is stable against every small turn, so no spiral, canting or other order lies lower.", "In one direction its order has next to no stiffness, since its layers or chains are hardly coupled or since couplings cancel, and a lone layer or chain of such spins never quite orders. So the Monte Carlo's figure is only an estimate: the temperature at which the order spreads across the finite sample that was simulated, or across one of its layers. Whether and where the real crystal orders would depend on its anisotropy and on quantum fluctuations, which are left out.", "The magnons are from linear spin-wave theory without anisotropy. The long waves' speed in the slowest direction couldn't be settled."]}, "run_times": {"this_property": ["r²SCAN+rVV10 single point, 17 runs (spin-polarised): from 17 s to 46 s (both of those: 36 atoms, 8 k-points) on 16 vCPUs (Intel Xeon), summing to 8.5 min.", "UppASD, classical Heisenberg Monte Carlo temperature scan with the model's ground state and spin waves (2 spins and 6 couplings per cell, supercells of some thousands of spins): 34 s on 16 vCPUs (AMD EPYC).", "Together these used 2.4 vCPU-hours."]}}